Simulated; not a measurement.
{"title": "Electromigration barriers: the Hf antisite with a vacancy in HfAl", "crystal": {"formula": "HfAl", "structure": "CrB type", "space group": "Cmcm (63)", "r²SCAN conventional cell's edges in Å, and its angles": [3.25, 10.82, 4.272, 90.0, 90.0, 90.0]}, "method": "Plane-wave PAW DFT in our DFT code, in a periodic cell of 96 sites, at the perfect crystal's lattice at 0 K, with no spin–orbit coupling or zero-point energy. The learned potential PET-MAD proposed the starting structures, and gives none of the values. Structures and vibrations are r²SCAN's, without spin, with 0.25 eV of Gaussian smearing and k-points about 0.24 Å⁻¹ apart. Energies are single points on an interpolated mesh that is three times as fine, extrapolated from 0.15 eV of smearing to none, each with a search for lower electronic and magnetic states at 0.37 Å⁻¹. PBEsol and RPBE take those structures, scaled to their own volumes of the crystal. The smooth cutoff's middle is 360 eV in r²SCAN and 360 eV in the others. Each energy is corrected to zero pressure, by r²SCAN's stress and bulk modulus. The vibrations of form 4, form 2, form 3 and the saddle of hop 14 were run separately, in 42 minutes on an H100, and aren't among its listed runs.", "lab_check": "This method missed its lab check. The main method differed from the measured values of 12 energies of vacancies' formation and migration by 12% on average; 5 elements' activation energies of self-diffusion by 3% on average; 5 elements' diffusion coefficients at high temperatures by a factor of 6.9 on average (all too low); 7 tracers' activation energies in compounds by 27% on average (5 too high); and 4 tracers' diffusion coefficients in compounds by a factor of 110 on average (all too low). Those are in Al, Co, Cu, Mo, MoSi2, Ni2Si, Ni3Al, NiAl, TiAl and W, and we found no firm value for Ru, Rh or Ir. Only the compounds' tracers were outside our limits. Compounds were taken as exactly stoichiometric, though a slight excess of one element can move their energies by more than these misses.", "our_tests": "In r²SCAN, in five or six crystals of high symmetry, cells of over twice the size moved 24 single defects' formation energies by 2% on average (0.13 eV at most), and 10 vacancies' barriers by 2% (0.08 eV). One of those cells' 9 searches for an interstitial missed its lowest form, by 0.2 eV. Denser k-points moved such energies by under 1% on average, and prefactors by up to threefold. A second search, on another potential, repeated 20 of 20 defects' barriers, and VASP's single points differed on 13 by under 1% on average (0.04 eV at most). A search can still miss a lower form or route. ", "about": "As this defect travels it carries 2 Al atoms the other way and 1 Hf atom with it. A migration barrier is the highest saddle of the lowest route found on which the defect advances without end, over the lowest form that has the same atoms, which needn't lie on that route. How much it carries depends on its number too, so the activation energy adds its formation energy, with atoms taken from or given to the bulk. That is an effective energy at 300 °C, with the chemical potentials that the bulk's single defects set at the exact composition. Rates are from classical harmonic transition-state theory, with the forms in equilibrium with each other, and are poor for barriers under about 0.15 eV. All methods use r²SCAN's vibrations of all the free atoms, in which any mode under 1.0 THz counts as that, but for a saddle's unstable one. Diffusion is that of a walk on the listed hops. A hop with no prefactor of its own takes that of r²SCAN's limiting one, and a form with no vibrations of its own takes the entropy of r²SCAN's lowest. The walk's count of parallel paths can be threefold off. The temperatures stand for a working chip, an accelerated test and the hottest step in making its wiring, at zero pressure. The current's force isn't calculated here. Lengths are in Å, volumes in Å³, charges in e and moments in μB. Bader charges are rough, and are left out where the program found their basins unstable.", "search": {"about": "The potential tried hops of near atoms of either element into an empty site, and of two in a chain where one alone fell back. The defect had to stay within about 5 Å across, with at most three further misplaced atoms or empty sites. It sought no saddle over 7 eV. r²SCAN screened the likely hops by single points, and refined the lowest routes by climbing-image elastic bands.", "on the potential": {"forms": 274, "elastic bands": 593}, "in r²SCAN": {"single points": 45, "relaxations": 16, "elastic bands": 21}}, "effective formation energy of its lowest form, eV": {"r²SCAN": 3.38, "PBEsol": 3.11, "RPBE": 2.98, "spread": "0.40 eV, or 13% of their mean size"}, "binding energy of form 1 against its parts far apart (Al vacancy and Hf on Al's site), in eV, positive if bound": {"r²SCAN": 0.23, "PBEsol": 0.29, "RPBE": 0.22}, "supercell": [[-9.7495, 0.0, 8.5434], [-9.7495, 0.0, -8.5434], [0.0, -10.8201, -8.5434]], "perfect crystal, in r²SCAN": {"Al": {}, "Hf": {}}, "forms, with energies over each method's lowest": [{"form": 1, "energy, eV": {"r²SCAN": 0.0, "PBEsol": 0.0, "RPBE": 0.0}, "in r²SCAN": {"parts": [{"part": "Al vacancy", "neighbours": {"Hf": "1 at 2.20, 2 at 2.81, 1 at 2.86, 2 at 2.96, 2 at 3.17", "Al": "1 at 2.48, 2 at 3.28"}, "neighbours in the perfect cell": {"Al": "2 at 2.62, 2 at 3.25", "Hf": "4 at 2.86, 1 at 2.89, 2 at 3.00"}}, {"part": "Hf on Al's site", "neighbours": {"Al": "1 at 2.82, 2 at 3.25", "Hf": "2 at 2.87, 2 at 2.97, 1 at 3.06, 2 at 3.13"}}], "the parts' distances from each other, from an antisite's lattice site": [2.62], "structure": {"elements, in order": "Al46Hf49", "positions": [[-14.65, -0.7632, 1.0602], [-14.6438, -10.0549, -5.332], [-13.0185, -6.1482, -3.171], [-12.9687, -4.6601, -1.082], [-11.3529, -0.7631, -3.2025], [-11.3873, -10.0644, -9.6148], [-11.3852, -0.7607, 1.0636], [-11.3944, -10.0605, -5.332], [-11.3957, -0.7632, 5.3408], [-11.3612, -10.0645, -1.0713], [-9.8031, -6.1626, -7.4649], [-9.7246, -4.6468, -5.355], [-9.7035, -6.1768, -3.215], [-9.7288, -4.6579, -1.0642], [-9.7187, -6.1789, 1.0893], [-9.7922, -4.6464, 3.2006], [-8.1158, -0.7648, -3.2088], [-8.1416, -10.1103, -9.596], [-8.1315, -0.7723, 1.081], [-8.1329, -10.052, -5.3465], [-8.1179, -0.7331, 5.3324], [-8.1119, -10.0578, -1.0703], [-6.4996, -6.1199, -7.6195], [-6.4997, -4.6671, -5.3913], [-6.4997, -6.1679, -3.2231], [-6.4996, -4.6525, -1.0644], [-16.2492, -6.1583, -7.4557], [-16.249, -4.6374, -5.2995], [-4.8834, -0.7649, -3.2088], [-4.8576, -10.1107, -9.596], [-4.8679, -0.7723, 1.081], [-4.8664, -10.052, -5.3464], [-14.6312, -0.7329, -3.211], [-14.6369, -10.0578, -9.6137], [-3.1963, -6.1628, -7.465], [-3.2748, -4.6468, -5.3551], [-3.2957, -6.1768, -3.215], [-3.2703, -4.6578, -1.0641], [-13.0302, -6.179, -7.4541], [-12.9568, -4.6465, -5.3426], [-11.3634, -0.7607, -7.4796], [-11.3544, -10.0606, -13.8753], [-9.7309, -6.148, -11.7143], [-9.781, -4.6596, -9.6249], [-8.0988, -0.7631, -7.4831], [-8.1047, -10.0548, -13.8753], [-6.4994, -9.0194, -11.6863], [-16.2492, -1.7923, -1.0967], [-14.6345, -3.667, 1.0107], [-14.67, -7.1301, -5.2636], [-13.006, -9.0339, -3.1944], [-13.0151, -1.7747, -1.0766], [-11.3441, -3.65, -3.215], [-11.4089, -7.1827, -9.6129], [-11.3737, -3.6344, 1.064], [-11.3848, -7.1764, -5.3134], [-1.6553, -3.6499, -3.2152], [-11.3399, -7.1828, -1.0698], [-9.7757, -9.0666, -7.4677], [-9.7336, -1.763, -5.3535], [-9.7464, -9.0576, -3.2102], [-9.7397, -1.779, -1.0651], [-9.7376, -9.061, 1.0711], [-9.763, -1.7627, 3.2056], [-8.107, -3.6494, -3.2154], [-8.2706, -7.2785, -9.5164], [-8.1222, -3.645, 1.0816], [-8.1034, -7.1668, -5.3887], [-17.9541, -3.5749, -3.2286], [-8.1017, -7.1776, -1.065], [-6.4996, -9.0731, -7.47], [-6.4996, -1.7917, -5.351], [-6.4997, -9.0445, -3.2226], [-6.4997, -1.7773, -1.054], [-16.2492, -9.0302, -7.4751], [-6.4997, -1.7477, 3.2015], [-4.8923, -3.6494, -3.2154], [-4.7289, -7.2791, -9.5161], [-4.8771, -3.6449, 1.0816], [-4.8959, -7.1668, -5.3886], [-14.5443, -3.5742, -3.2288], [-14.6472, -7.1777, -9.6085], [-3.2235, -9.067, -7.4676], [-13.0151, -1.7631, 3.1897], [-13.0025, -9.0576, -11.7535], [-3.2594, -1.7789, -1.065], [-13.011, -9.0611, -7.4725], [-12.9859, -1.7625, -5.3376], [-11.3754, -3.6344, -7.479], [-1.6144, -7.1764, -5.3135], [-9.7425, -9.0336, -11.7379], [-9.7337, -1.7748, -9.6198], [-8.1144, -3.667, -7.5327], [-17.8284, -7.1298, -5.2634], [-16.2483, -5.9766, -2.8169]]}}}, {"form": 2, "energy, eV": {"r²SCAN": 0.09, "PBEsol": 0.15, "RPBE": 0.09}, "in r²SCAN": {"parts": ["Al vacancy", "Hf on Al's site"], "the parts' distances from each other, from an antisite's lattice site": [4.18], "its vibrations' entropy over form 1's, with thermal expansion, in k": -0.1, "its share of these defects at 300 °C": 0.18}}, {"form": 3, "energy, eV": {"r²SCAN": 0.11, "PBEsol": 0.16, "RPBE": 0.1}, "in r²SCAN": {"parts": ["Al vacancy", "Hf on Al's site"], "the parts' distances from each other, from an antisite's lattice site": [4.73], "its vibrations' entropy over form 1's, with thermal expansion, in k": -0.1, "its share of these defects at 300 °C": 0.14}}, {"form": 4, "energy, eV": {"r²SCAN": 0.12, "PBEsol": 0.09, "RPBE": 0.17}, "in r²SCAN": {"parts": ["Al vacancy", "Al vacancy", {"part": "Hf interstitial", "neighbours": {"Hf": "2 at 2.70, 1 at 2.83, 2 at 3.17", "Al": "4 at 2.98"}}], "the parts' distances from each other": [3.25, 1.63, 1.62], "its vibrations' entropy over form 1's, with thermal expansion, in k": 0.0, "its share of these defects at 300 °C": 0.03}}, {"form": 5, "energy, eV": {"r²SCAN": 0.18, "PBEsol": 0.24, "RPBE": 0.16}, "in r²SCAN": {"parts": ["Al vacancy", "Hf on Al's site"], "the parts' distances from each other, from an antisite's lattice site": [4.27]}}, {"form": 6, "energy, eV": {"r²SCAN": 0.2, "PBEsol": 0.26, "RPBE": 0.19}, "in r²SCAN": {"parts": ["Al vacancy", "Hf on Al's site"], "the parts' distances from each other, from an antisite's lattice site": [5.65]}}, {"form": 7, "energy, eV": {"r²SCAN": 0.23, "PBEsol": 0.28, "RPBE": 0.21}, "in r²SCAN": {"parts": ["Al vacancy", "Hf on Al's site"], "the parts' distances from each other, from an antisite's lattice site": [5.65]}}, {"form": 8, "energy, eV": {"r²SCAN": 0.9, "PBEsol": 0.86, "RPBE": 0.83}, "in r²SCAN": {"parts": ["Hf vacancy", "Hf on Al's site", "Hf on Al's site"], "the parts' distances from each other, from an antisite's lattice site": [2.86, 2.86, 4.27], "other atoms far off any site, with that distance": [["Hf", 0.81], ["Hf", 0.77]]}}, {"form": 9, "energy, eV": {"r²SCAN": 1.54, "PBEsol": 1.37, "RPBE": 1.41}, "in r²SCAN": {"parts": ["Al vacancy", "Al on Hf's site", "Hf on Al's site", "Hf on Al's site"], "the parts' distances from each other, from an antisite's lattice site": [2.89, 4.73, 5.65, 2.86, 3.0, 2.62]}}, {"form": 10, "energy, eV": {"r²SCAN": 1.64, "PBEsol": 1.46, "RPBE": 1.46}, "in r²SCAN": {"parts": ["Hf vacancy", "Al on Hf's site", "Hf on Al's site", "Hf on Al's site", "Hf on Al's site"], "the parts' distances from each other, from an antisite's lattice site": [3.28, 2.89, 2.86, 2.86, 2.86, 5.16, 2.89, 4.73, 4.73, 4.27], "other atoms far off any site, with that distance": [["Hf", 0.98], ["Hf", 0.66], ["Hf", 0.65]]}}, {"form": 11, "energy, eV": {"r²SCAN": 1.78, "PBEsol": 1.57, "RPBE": 1.59}, "in r²SCAN": {"parts": ["Al vacancy", "Al on Hf's site", "Hf on Al's site", "Hf on Al's site"], "the parts' distances from each other, from an antisite's lattice site": [3.0, 2.62, 5.65, 2.86, 2.89, 4.73]}}, {"form": 12, "energy, eV": {"r²SCAN": 1.87, "PBEsol": 1.63, "RPBE": 1.66}, "in r²SCAN": {"parts": ["Al vacancy", "Al on Hf's site", "Hf on Al's site", "Hf on Al's site"], "the parts' distances from each other, from an antisite's lattice site": [2.86, 2.62, 4.73, 3.0, 2.89, 5.65]}}, {"form": 13, "energy, eV": {"r²SCAN": 1.94, "PBEsol": 1.77, "RPBE": 1.72}, "in r²SCAN": {"parts": ["Al vacancy", "Al on Hf's site", "Hf on Al's site", "Hf on Al's site"], "the parts' distances from each other, from an antisite's lattice site": [2.89, 4.73, 4.27, 2.86, 5.16, 4.73]}}, {"form": 14, "energy, eV": {"r²SCAN": 2.22, "PBEsol": 1.94, "RPBE": 1.99}, "in r²SCAN": {"parts": ["Al vacancy", "Al on Hf's site", "Hf on Al's site", "Hf on Al's site"], "the parts' distances from each other, from an antisite's lattice site": [2.86, 4.73, 4.73, 2.89, 5.16, 4.27], "other atoms far off any site, with that distance": [["Al", 0.76]]}}], "hops, with energies likewise": [{"hop": 1, "from form": 1, "to form": 1, "moves": ["Hf goes 1.77 Å, from Al's site to Al's site"], "saddle, eV": {"r²SCAN": 0.24, "PBEsol": 0.26, "RPBE": 0.28}}, {"hop": 2, "from form": 5, "to form": 1, "moves": ["Al goes 2.35 Å, from Al's site to Al's site"], "saddle, eV": {"r²SCAN": 0.88, "PBEsol": 0.76, "RPBE": 0.74}, "r²SCAN Vineyard prefactor from form 1, THz": 5.3}, {"hop": 3, "from form": 5, "to form": 8, "moves": ["Hf goes 1.95 Å, from Hf's site to Al's site"], "saddle, eV": {"r²SCAN": 0.95, "PBEsol": 0.9, "RPBE": 0.85}, "r²SCAN Vineyard prefactor from form 1, THz": 2.1}, {"hop": 4, "from form": 3, "to form": 3, "moves": ["Hf goes 2.75 Å along about ⟨010⟩, from Hf's site to Al's site", "Hf goes 2.66 Å, from Al's site to Hf's site"], "saddle, eV": {"r²SCAN": 0.99, "PBEsol": 0.89, "RPBE": 0.9}}, {"hop": 5, "from form": 2, "to form": 4, "moves": ["Al goes 2.46 Å, from Al's site to Al's site", "Hf goes 1.62 Å along about ⟨100⟩, from Al's site to off the sites"], "saddle, eV": {"r²SCAN": 1.15, "PBEsol": 1.03, "RPBE": 0.99}}, {"hop": 6, "from form": 7, "to form": 3, "moves": ["Al goes 2.52 Å, from Al's site to Al's site"], "saddle, eV": {"r²SCAN": 1.29, "PBEsol": 1.16, "RPBE": 1.1}}, {"hop": 7, "from form": 1, "to form": 2, "moves": ["Al goes 3.39 Å along about ⟨100⟩, from Al's site to Al's site"], "saddle, eV": {"r²SCAN": 1.43, "PBEsol": 1.31, "RPBE": 1.26}, "r²SCAN Vineyard prefactor from form 1, THz": 7.3}, {"hop": 8, "from form": 6, "to form": 7, "moves": ["Hf goes 2.92 Å along about ⟨2-10⟩, from Al's site to Hf's site", "Hf goes 2.77 Å along about ⟨010⟩, from Hf's site to Al's site"], "saddle, eV": {"r²SCAN": 1.47, "PBEsol": 1.35, "RPBE": 1.34}}, {"hop": 9, "from form": 11, "to form": 12, "moves": ["Hf goes 1.72 Å, from Al's site to Al's site"], "saddle, eV": {"r²SCAN": 1.97, "PBEsol": 1.72, "RPBE": 1.76}}, {"hop": 10, "from form": 10, "to form": 13, "moves": ["Hf goes 1.79 Å, from Al's site to Hf's site"], "saddle, eV": {"r²SCAN": 2.05, "PBEsol": 1.85, "RPBE": 1.81}}, {"hop": 11, "from form": 9, "to form": 1, "moves": ["Hf goes 2.75 Å, from Al's site to Hf's site", "Al goes 2.55 Å along about ⟨010⟩, from Hf's site to Al's site"], "saddle, eV": {"r²SCAN": 2.03, "PBEsol": 1.75, "RPBE": 1.79}}, {"hop": 12, "from form": 6, "to form": 12, "moves": ["Al goes 2.99 Å, from Al's site to Hf's site", "Hf goes 2.85 Å along about ⟨010⟩, from Hf's site to Al's site"], "saddle, eV": {"r²SCAN": 2.13, "PBEsol": 1.84, "RPBE": 1.86}}, {"hop": 13, "from form": 14, "to form": 5, "moves": ["Hf goes 2.68 Å along about ⟨010⟩, from Al's site to Hf's site", "Al goes 2.21 Å, from Hf's site to Al's site"], "saddle, eV": {"r²SCAN": 2.22, "PBEsol": 1.94, "RPBE": 1.99}, "note": "Its highest point is an end."}, {"hop": 14, "from form": 13, "to form": 3, "moves": ["Hf goes 2.59 Å, from Al's site to Hf's site", "Al goes 2.53 Å along about ⟨010⟩, from Hf's site to Al's site"], "saddle, eV": {"r²SCAN": 2.39, "PBEsol": 2.12, "RPBE": 2.1}, "r²SCAN Vineyard prefactor from form 1, THz": 13.0}, {"hop": 15, "from form": 9, "to form": 12, "moves": ["Hf goes 2.71 Å, from Hf's site to Al's site", "Hf goes 2.64 Å along about ⟨010⟩, from Al's site to Hf's site"], "saddle, eV": {"r²SCAN": 2.45, "PBEsol": 2.17, "RPBE": 2.2}, "r²SCAN Vineyard prefactor from form 1, THz": 9.5}, {"hop": 16, "from form": 10, "to form": 14, "moves": ["Hf goes 2.35 Å along about ⟨1-20⟩, from Al's site to Hf's site", "Al goes 1.14 Å"], "saddle, eV": {"r²SCAN": 2.44, "PBEsol": 2.15, "RPBE": 2.18}, "r²SCAN Vineyard prefactor from form 1, THz": 19.0}], "directions": {"along a": {"the hops in one period of r²SCAN's route, each in some orientation and sense": [7, 5, 5, 7], "limiting hop": {"r²SCAN": 7, "PBEsol": 7, "RPBE": 7}, "migration barrier, eV": {"r²SCAN": 1.43, "PBEsol": 1.31, "RPBE": 1.26, "spread": "0.17 eV, or 12% of their mean size"}, "activation energy, with its formation, eV": {"r²SCAN": 4.81, "PBEsol": 4.42, "RPBE": 4.24, "spread": "0.57 eV, or 13% of their mean size"}, "r²SCAN migration volume": 4.4, "rates": {"r²SCAN unstable mode, i THz": 3.3, "r²SCAN Vineyard prefactor from form 1, in the fixed cell, THz": 7.3, "prefactor with thermal expansion, as used, THz": 21.0, "log10 of the passages over one such saddle each way, per second, over the number of defects in the lowest form": {"100 °C": {"r²SCAN": -6.0, "PBEsol": -4.4, "RPBE": -3.8, "spread": 2.2}, "300 °C": {"r²SCAN": 0.7, "PBEsol": 1.8, "RPBE": 2.2, "spread": 1.5}, "400 °C": {"r²SCAN": 2.6, "PBEsol": 3.5, "RPBE": 3.9, "spread": 1.3}}}, "log10 of the defect's own diffusion coefficient at 300 °C, in cm²/s": {"r²SCAN": -14.8, "PBEsol": -13.6, "RPBE": -13.3}, "limiting saddle, in r²SCAN": {"moving atoms": [{"element": "Al", "off the straight line": 0.11, "neighbours": {"Hf": "1 at 2.66, 1 at 2.72, 2 at 2.87, 1 at 3.00, 1 at 3.23", "Al": "1 at 2.85, 1 at 3.05, 1 at 3.07"}}], "structure": {"elements, in order": "Al46Hf49", "positions": [[-14.6337, -0.7184, 1.0857], [-14.6189, -10.0334, -5.3162], [-13.0864, -6.0122, -3.066], [-14.8097, -4.5391, -1.0232], [-11.3844, -0.7667, -3.2048], [-11.4001, -10.0761, -9.6147], [-11.4134, -0.7723, 1.0675], [-11.3993, -10.0594, -5.322], [-11.382, -0.7541, 5.3526], [-11.3852, -10.059, -1.0776], [-9.794, -6.1643, -7.4602], [-9.7367, -4.6413, -5.3446], [-9.7254, -6.1802, -3.202], [-9.7525, -4.6782, -1.075], [-9.7558, -6.1751, 1.0579], [-9.8134, -4.6356, 3.1795], [-8.1599, -0.761, -3.1891], [-8.1706, -10.1018, -9.5919], [-8.1541, -0.7666, 1.0615], [-8.1307, -10.0568, -5.346], [-8.0819, -0.7553, 5.3348], [-8.0685, -10.0831, -1.0725], [-6.4144, -6.08, -7.5827], [-6.5974, -4.6827, -5.3119], [-6.5136, -6.1765, -3.202], [-6.4762, -4.6479, -1.0706], [-16.2483, -6.1686, -7.4907], [-16.3472, -4.6588, -5.3873], [-4.8493, -0.7746, -3.2032], [-4.8341, -10.1589, -9.5947], [-4.8553, -0.7799, 1.0758], [-4.8604, -10.0355, -5.3621], [-14.6229, -0.7221, -3.2326], [-14.6253, -10.0829, -9.6176], [-3.3078, -6.0601, -7.5595], [-3.1284, -4.6825, -5.3067], [-3.2574, -6.1899, -3.2002], [-3.2762, -4.6692, -1.0666], [-12.9959, -6.1822, -7.4741], [-12.8607, -4.6658, -5.3775], [-11.3448, -0.7524, -7.4932], [-11.3415, -10.0618, -13.8844], [-9.7038, -6.1575, -11.7342], [-9.7127, -4.6769, -9.622], [-8.0725, -0.7865, -7.4877], [-8.1262, -10.0684, -13.8876], [-6.5073, -9.0872, -11.6948], [-16.1805, -1.871, -1.0877], [-14.6134, -3.524, 1.4267], [-14.6443, -7.1032, -5.3024], [-13.0166, -8.9709, -3.1874], [-13.0498, -1.8367, -1.0783], [-11.3687, -3.6434, -3.1959], [-11.3765, -7.1804, -9.6178], [-11.4184, -3.6505, 1.0034], [-11.3891, -7.1773, -5.2946], [-1.6122, -3.6508, -3.1484], [-11.3614, -7.1892, -1.0664], [-9.7818, -9.0609, -7.4614], [-9.7388, -1.7681, -5.3516], [-9.7324, -9.063, -3.1961], [-9.7947, -1.81, -1.0605], [-9.7329, -9.062, 1.039], [-9.7541, -1.7595, 3.2068], [-8.1391, -3.6373, -3.1681], [-8.2089, -7.2557, -9.5024], [-8.1523, -3.6353, 1.0285], [-8.1127, -7.1781, -5.3797], [-17.9098, -3.6005, -3.2343], [-8.107, -7.1897, -1.0666], [-6.5012, -9.0659, -7.4746], [-6.5153, -1.7718, -5.2971], [-6.4874, -9.0425, -3.2294], [-6.4914, -1.7716, -1.0656], [-16.2379, -9.034, -7.4731], [-6.5141, -1.7472, 3.1574], [-4.871, -3.6738, -3.2438], [-4.8253, -7.4069, -9.5398], [-4.8631, -3.6645, 1.1001], [-4.8794, -7.138, -5.3527], [-14.5928, -3.5168, -3.5365], [-14.6332, -7.1896, -9.6175], [-3.2175, -9.0352, -7.4687], [-12.9834, -1.775, 3.2246], [-13.0009, -9.0595, -11.7629], [-3.2433, -1.8018, -1.0598], [-13.0064, -9.0507, -7.4693], [-12.9619, -1.7613, -5.371], [-11.3442, -3.6284, -7.5348], [-1.6154, -7.1869, -5.3464], [-9.7345, -9.0234, -11.7424], [-9.7185, -1.7838, -9.6237], [-8.0631, -3.6727, -7.5241], [-17.8632, -7.165, -5.3376], [-16.2551, -6.0675, -2.9737]]}}}, "along b": {"the hops in one period of r²SCAN's route, each in some orientation and sense": [16, 13, 2, 1, 2, 13, 16, 10, 14, 4, 14, 10], "limiting hop": {"r²SCAN": 16, "PBEsol": 16, "RPBE": 16}, "migration barrier, eV": {"r²SCAN": 2.44, "PBEsol": 2.15, "RPBE": 2.18, "spread": "0.29 eV, or 13% of their mean size"}, "activation energy, with its formation, eV": {"r²SCAN": 5.81, "PBEsol": 5.26, "RPBE": 5.15, "spread": "0.66 eV, or 12% of their mean size"}, "r²SCAN migration volume": 4.8, "rates": {"r²SCAN unstable mode, i THz": 1.6, "r²SCAN Vineyard prefactor from form 1, in the fixed cell, THz": 19.0, "prefactor with thermal expansion, as used, THz": 60.0, "log10 of the passages over one such saddle each way, per second, over the number of defects in the lowest form": {"100 °C": {"r²SCAN": -19.2, "PBEsol": -15.3, "RPBE": -15.6, "spread": 3.9}, "300 °C": {"r²SCAN": -7.7, "PBEsol": -5.2, "RPBE": -5.4, "spread": 2.5}, "400 °C": {"r²SCAN": -4.5, "PBEsol": -2.3, "RPBE": -2.5, "spread": 2.2}}}, "log10 of the defect's own diffusion coefficient at 300 °C, in cm²/s": {"r²SCAN": -22.7, "PBEsol": -20.1, "RPBE": -20.4}, "limiting saddle, in r²SCAN": {"moving atoms": [{"element": "Hf", "off the straight line": 0.09, "neighbours": {"Hf": "4 at 2.99, 1 at 3.16, 1 at 3.21, 1 at 3.49", "Al": "2 at 3.06, 1 at 3.10, 1 at 3.33, 1 at 3.71"}}, {"element": "Al", "off the straight line": 0.08, "neighbours": {"Al": "1 at 2.75, 1 at 2.79, 1 at 2.86, 1 at 2.91, 1 at 2.94", "Hf": "1 at 2.80, 1 at 3.06, 1 at 3.11, 1 at 3.18, 3 at 3.30"}}], "structure": {"elements, in order": "Al46Hf49", "positions": [[-16.2233, -4.4336, -1.0684], [-14.6015, -0.773, 1.0612], [-14.7103, -10.0811, -5.3574], [-13.0647, -6.175, -3.2173], [-13.0097, -4.6645, -1.0709], [-11.3902, -0.741, -3.1897], [-11.2818, -10.0004, -9.6118], [-11.3782, -0.7502, 1.0632], [-11.4093, -10.0909, -5.299], [-11.3496, -0.7935, 5.3594], [-11.3624, -10.0775, -1.0602], [-9.6852, -6.2133, -7.4628], [-9.8059, -4.6363, -5.3191], [-9.7675, -6.1463, -3.1897], [-9.7588, -4.6415, -1.0662], [-9.7797, -6.1733, 1.0431], [-9.8112, -4.6756, 3.1852], [-8.037, -0.661, -3.1247], [-6.4391, -9.0545, -11.8207], [-8.1709, -0.705, 1.0315], [-8.1732, -10.1143, -5.2798], [-8.1551, -0.7618, 5.3504], [-8.2214, -10.0588, -1.0751], [-6.5094, -4.711, -5.3091], [-6.4881, -6.19, -3.1758], [-6.4966, -4.6696, -1.0643], [-16.2297, -6.1874, -7.5044], [-16.2471, -4.6979, -5.3704], [-4.956, -0.7743, -3.1908], [-4.9658, -10.096, -9.6027], [-4.8442, -0.774, 1.0775], [-4.7989, -10.092, -5.2992], [-14.6012, -0.7814, -3.2057], [-14.5511, -10.0861, -9.6224], [-3.2862, -6.1558, -7.4571], [-3.175, -4.6334, -5.3072], [-3.273, -6.1759, -3.2027], [-3.292, -4.6731, -1.066], [-13.0224, -6.1991, -7.485], [-12.9359, -4.6686, -5.3694], [-11.3583, -0.804, -7.48], [-11.4646, -10.0895, -13.9091], [-9.6583, -6.233, -11.751], [-9.4569, -4.8022, -9.6123], [-8.1507, -0.7445, -7.487], [-7.9719, -10.0905, -13.9155], [-8.2296, -7.8994, -9.6241], [-16.2576, -1.6345, -1.0612], [-14.63, -3.6537, 1.1401], [-14.656, -7.198, -5.3491], [-13.0836, -9.0652, -3.1984], [-12.999, -1.8001, -1.072], [-11.3921, -3.627, -3.1682], [-11.3565, -7.1585, -9.6141], [-11.3935, -3.6314, 1.0321], [-11.3971, -7.1943, -5.3278], [-1.5708, -3.7163, -3.1099], [-11.4211, -7.1773, -1.0795], [-9.7682, -9.0632, -7.3363], [-9.7106, -1.7149, -5.2929], [-9.7763, -9.0287, -3.2051], [-9.7401, -1.7451, -1.0817], [-9.7485, -9.0653, 1.1204], [-9.763, -1.7979, 3.1994], [-8.1227, -3.6169, -3.1827], [-6.6724, -6.3016, -7.6367], [-8.1351, -3.6371, 1.0654], [-8.1381, -7.2117, -5.2515], [-17.8637, -3.5893, -3.3176], [-8.1282, -7.1821, -1.0748], [-6.5032, -9.1811, -7.3126], [-6.5048, -1.8374, -5.3776], [-6.503, -9.1072, -3.1567], [-6.5009, -1.8363, -0.9917], [-16.2449, -9.0845, -7.6023], [-6.5078, -1.7491, 3.1721], [-4.8757, -3.6531, -3.2019], [-4.8068, -7.2285, -9.6113], [-4.8654, -3.6462, 1.0729], [-4.8975, -7.1809, -5.332], [-14.6336, -3.6575, -3.2776], [-14.6249, -7.2104, -9.6221], [-3.2934, -9.0306, -7.5002], [-13.0326, -1.7514, 3.2359], [-12.9804, -9.0332, -11.7247], [-3.2542, -1.7848, -1.0847], [-13.0107, -9.0657, -7.4563], [-12.9857, -1.8197, -5.3358], [-11.3243, -3.7181, -7.5644], [-1.6285, -7.1975, -5.3377], [-9.7307, -9.0924, -11.9231], [-9.7278, -1.8454, -9.611], [-8.1198, -3.5765, -7.371], [-17.8749, -7.2065, -5.4314], [-16.4178, -6.2745, -3.0521]]}}}, "along c": {"the hops in one period of r²SCAN's route, each in some orientation and sense": [3, 3, 2, 1, 2, 3, 3, 2, 1, 2], "limiting hop": {"r²SCAN": 3, "PBEsol": 3, "RPBE": 3}, "migration barrier, eV": {"r²SCAN": 0.95, "PBEsol": 0.9, "RPBE": 0.85, "spread": "0.10 eV, or 11% of their mean size"}, "activation energy, with its formation, eV": {"r²SCAN": 4.33, "PBEsol": 4.01, "RPBE": 3.83, "spread": "0.50 eV, or 12% of their mean size"}, "r²SCAN migration volume": 2.7, "rates": {"r²SCAN unstable mode, i THz": 1.0, "r²SCAN Vineyard prefactor from form 1, in the fixed cell, THz": 2.1, "prefactor with thermal expansion, as used, THz": 4.0, "log10 of the passages over one such saddle each way, per second, over the number of defects in the lowest form": {"100 °C": {"r²SCAN": -0.3, "PBEsol": 0.5, "RPBE": 1.1, "spread": 1.4}, "300 °C": {"r²SCAN": 4.2, "PBEsol": 4.7, "RPBE": 5.1, "spread": 0.9}, "400 °C": {"r²SCAN": 5.5, "PBEsol": 5.9, "RPBE": 6.2, "spread": 0.7}}}, "log10 of the defect's own diffusion coefficient at 300 °C, in cm²/s": {"r²SCAN": -11.7, "PBEsol": -11.0, "RPBE": -10.8}, "limiting saddle, in r²SCAN": {"moving atoms": [{"element": "Hf", "off the straight line": 0.11, "neighbours": {"Al": "1 at 2.76, 1 at 2.78, 1 at 3.20, 1 at 3.49", "Hf": "1 at 2.87, 1 at 2.97, 1 at 3.05, 2 at 3.29, 1 at 3.35"}}], "structure": {"elements, in order": "Al46Hf49", "positions": [[-16.1322, -4.4969, -1.0069], [-14.6045, -0.762, 1.0657], [-14.5628, -10.0677, -5.3729], [-13.0975, -6.137, -3.1872], [-13.0096, -4.6188, -1.0641], [-11.3309, -0.744, -3.1913], [-11.2523, -10.0314, -9.6106], [-11.342, -0.7343, 1.068], [-11.4122, -10.071, -5.3241], [-11.3845, -0.7786, 5.3463], [-11.3873, -10.0731, -1.0737], [-10.0006, -6.1487, -7.4061], [-9.8047, -4.6315, -5.3297], [-9.7388, -6.1628, -3.2149], [-9.7489, -4.6534, -1.0844], [-9.797, -6.1707, 1.0411], [-9.7796, -4.6535, 3.1853], [-8.1308, -0.7413, -3.1848], [-8.0998, -9.9145, -9.5698], [-8.1714, -0.7643, 1.0699], [-8.184, -10.0968, -5.2987], [-8.1262, -0.7474, 5.3475], [-8.1285, -10.0376, -1.0791], [-6.566, -4.7244, -5.4319], [-6.4802, -6.1803, -3.2458], [-6.4873, -4.6407, -1.0927], [-16.2349, -6.1624, -7.5032], [-16.2751, -4.6917, -5.3253], [-4.8536, -0.7792, -3.2114], [-4.8622, -10.092, -9.5905], [-4.8044, -0.7924, 1.0868], [-4.7457, -10.0589, -5.3009], [-14.6068, -0.7658, -3.2026], [-14.6271, -10.0649, -9.6218], [-3.1573, -6.1372, -7.4928], [-3.2209, -4.6656, -5.3507], [-3.356, -6.2011, -3.2573], [-3.3243, -4.6747, -1.0915], [-13.0218, -6.1834, -7.4729], [-12.9828, -4.6549, -5.3486], [-11.3777, -0.763, -7.4826], [-11.3829, -10.0679, -13.881], [-9.7571, -6.1638, -11.779], [-9.5937, -4.7434, -9.6124], [-8.1323, -0.7527, -7.4864], [-8.1201, -10.0873, -13.9151], [-6.4646, -9.1672, -11.8114], [-16.2469, -1.6894, -1.0562], [-14.612, -3.6522, 1.1286], [-14.6778, -7.1638, -5.3121], [-13.0316, -9.0225, -3.1843], [-12.9768, -1.7357, -1.0645], [-11.3944, -3.6415, -3.1825], [-11.4117, -7.1648, -9.6575], [-11.3685, -3.6027, 1.039], [-11.461, -7.2023, -5.2443], [-1.6204, -3.6876, -3.1596], [-11.3937, -7.1692, -1.1253], [-9.7286, -9.025, -7.3999], [-9.7492, -1.7544, -5.3443], [-9.774, -9.0485, -3.1999], [-9.7324, -1.7753, -1.0648], [-9.7564, -9.0608, 1.0612], [-9.7642, -1.781, 3.2177], [-8.1231, -3.6435, -3.225], [-7.457, -6.7353, -8.295], [-8.1295, -3.6529, 1.0524], [-8.1459, -7.1893, -5.3618], [-17.8638, -3.5858, -3.2382], [-8.1156, -7.1621, -1.0829], [-6.4578, -9.243, -7.3251], [-6.5008, -1.7806, -5.3435], [-6.4822, -9.068, -3.2359], [-6.4992, -1.7407, -1.0455], [-16.2367, -9.06, -7.5012], [-6.4931, -1.737, 3.1811], [-4.8956, -3.6509, -3.2672], [-4.811, -7.1714, -9.5616], [-4.8779, -3.6565, 1.0843], [-4.9742, -7.1462, -5.5285], [-14.6511, -3.6498, -3.2505], [-14.63, -7.1978, -9.6173], [-3.232, -9.0281, -7.482], [-12.9855, -1.7948, 3.1928], [-12.9623, -9.0537, -11.696], [-3.2431, -1.8075, -1.0783], [-12.9735, -9.0501, -7.5281], [-12.9656, -1.7959, -5.3166], [-11.3948, -3.6375, -7.5446], [-1.6343, -7.2006, -5.3374], [-9.6843, -9.0156, -11.7991], [-9.7407, -1.7856, -9.6133], [-8.15, -3.6261, -7.4555], [-17.8895, -7.1939, -5.4319], [-16.5982, -6.3331, -2.9537]]}}}}, "for reference, copper's vacancy, calculated alike": {"migration barrier, eV": {"r²SCAN": 0.81, "PBEsol": 0.82, "RPBE": 0.69}, "activation energy, with its formation, eV": {"r²SCAN": 1.96, "PBEsol": 2.07, "RPBE": 1.68}}, "doubts": ["Some of these results are doubtful; see the notes after them."], "notes_on_the_results": {"doubts": ["The potential's search left paths untried or unsettled that might be lower along b.", "The search found other magnetic states, lower by up to 0.06 eV in r²SCAN. Their energies are used, but their structures weren't relaxed again. r²SCAN tends to overstate metals' magnetism."]}, "run_times": ["r²SCAN relaxation of the crystal, and its stresses in each functional, in our DFT code (4 atoms): 157 s on 16 vCPUs (AMD EPYC).", "r²SCAN relaxation in our DFT code (96 atoms): 23 s on 16 vCPUs (AMD EPYC).", "r²SCAN single point, with a search for lower electronic states, in our DFT code (96 atoms): 517 s on 16 vCPUs (AMD EPYC).", "PBEsol single point, with a search for lower electronic states, in our DFT code (96 atoms): 155 s on 16 vCPUs (Intel Xeon).", "RPBE single point, with a search for lower electronic states, in our DFT code (96 atoms): 271 s on 16 vCPUs (AMD EPYC).", "r²SCAN vibrations in our DFT code, 8 runs (95 to 96 atoms): 13 to 655 s each on one H200.", "search for forms and paths on a learned potential (95 atoms): 4,387 s on 16 vCPUs (AMD EPYC).", "r²SCAN single points on proposed structures in our DFT code, 8 runs (95 atoms): 13 to 26 s each on one H200.", "r²SCAN relaxation in our DFT code, 16 runs (95 atoms): 8 to 15 s each on one H200.", "r²SCAN climbing-image elastic band in our DFT code, 21 runs (95 atoms): 18 to 39 s each on one H200.", "r²SCAN single point, with a search for lower electronic states, in our DFT code, 29 runs (95 atoms): 19 to 46 s each on one H200.", "PBEsol single point, with a search for lower electronic states, in our DFT code, 29 runs (95 atoms): 13 to 19 s each on one H200.", "RPBE single point, with a search for lower electronic states, in our DFT code, 29 runs (95 atoms): 14 to 22 s each on one H200."]}